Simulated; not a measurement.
{"series": "Reactions with H in the gas: abstraction, at a precursor's F", "what_changes": "the precursor, which may be a fragment of one or the product of its earlier exchanges, and may never have been made", "about": "These values are gathered from the members' own records, and the series may have further members that aren't given here. A pair of members is compared in the methods that have both. The methods disagree on it if two put it in opposite orders, each by more than any stated margin, and it's otherwise too close to tell if one is within that margin. Signs are counted likewise. A percentage is null where the mean size is within the margin. Agreement between methods doesn't show that they're right.", "quantities": [{"quantity": "the reaction's enthalpy at 298 K, in kJ/mol", "methods_and_checks": ["Single points in def2-TZVPD in PySCF, on ωB97X-D3(BJ) structures (or in a few cases ωB97X-V's) that the learned potential OrbMol-v2 proposed, with harmonic thermal terms. Each is one reaction of free molecules in the gas, which was listed by rule, and the pair may react faster in another way. Against measurements on small molecules, ωB97M-V missed three of our five marks. Its reaction enthalpies are off by 7 kJ/mol on average (8%) in 27 cases with no transition metal, which passed, and by 20 (24%) in 14 with one, which missed. Its 16 rates of abstraction are off threefold on average, which passed. Its 12 other rates are off twentyfold, and their changes between like cases by 106%, which missed. The worst are its only two of transition metals: Ti(NMe2)4 with NH3 is ten million times too slow, for no known reason, and Fe(CO)4 with H2, which changes spin, 20,000 times too fast. Its 20 activation energies are off by 7 kJ/mol (42%), which missed. In that order CCSD(T), which lacks that Ti case, is off by 6%, 16%, elevenfold, eightfold and 21%. Four more cases have no calculated rate. Nearly all the rates are of silanes and germanes, and none is of Mo, W, Ru, Rh or Ir, nor of an exchange between centres, a silylation, an addition to an oxo or a transfer of O."], "members": [{"member": "AlF3 + H → AlF2 + HF", "ωB97M-V": 85.9, "PW6B95-D3(BJ)": 75.1, "PBE0-D3(BJ)": 70.4, "r²SCAN-D4": 77.2}, {"member": "GaF3 + H → GaF2 + HF", "ωB97M-V": -56.4, "PW6B95-D3(BJ)": -58.3, "PBE0-D3(BJ)": -57.0, "r²SCAN-D4": -53.9}, {"member": "HfF4 + H → HfF3 + HF", "note": "Its own record has doubts.", "ωB97M-V": 98.4, "PW6B95-D3(BJ)": 94.7, "PBE0-D3(BJ)": 93.9, "r²SCAN-D4": 100.9}, {"member": "InF3 + H → InF2 + HF", "note": "Its own record has doubts.", "ωB97M-V": -137.4, "PW6B95-D3(BJ)": -145.7, "PBE0-D3(BJ)": -143.3, "r²SCAN-D4": -141.3}, {"member": "IrF6 + H → IrF5 + HF (IrF6 as a quartet) (IrF5 as a triplet)", "note": "Its own record has doubts.", "ωB97M-V": -258.7, "PW6B95-D3(BJ)": -240.7, "PBE0-D3(BJ)": -221.4, "r²SCAN-D4": -166.2}, {"member": "MoF5 + H → MoF4 + HF (MoF4 as a triplet)", "ωB97M-V": -181.2, "PW6B95-D3(BJ)": -176.1, "PBE0-D3(BJ)": -168.1, "r²SCAN-D4": -127.6}, {"member": "MoF6 + H → MoF5 + HF", "ωB97M-V": -217.0, "PW6B95-D3(BJ)": -206.9, "PBE0-D3(BJ)": -196.6, "r²SCAN-D4": -141.6}, {"member": "MoO2F2 + H → MoO2F + HF", "ωB97M-V": -22.5, "PW6B95-D3(BJ)": -17.1, "PBE0-D3(BJ)": -11.2, "r²SCAN-D4": 10.8}, {"member": "MoOF4 + H → MoOF3 + HF", "note": "Its own record has doubts.", "ωB97M-V": -146.3, "PW6B95-D3(BJ)": -138.8, "PBE0-D3(BJ)": -129.1, "r²SCAN-D4": -84.1}, {"member": "NbF5 + H → NbF4 + HF", "ωB97M-V": -55.5, "PW6B95-D3(BJ)": -52.2, "PBE0-D3(BJ)": -46.5, "r²SCAN-D4": -14.9}, {"member": "PtF6 + H → PtF5 + HF (PtF6 as a triplet)", "note": "Its own record has doubts.", "ωB97M-V": -391.6, "PW6B95-D3(BJ)": -367.8, "PBE0-D3(BJ)": -350.0, "r²SCAN-D4": -293.0}, {"member": "ReF6 + H → ReF5 + HF (ReF5 as a triplet)", "note": "Its own record has doubts.", "ωB97M-V": -199.5, "PW6B95-D3(BJ)": -187.7, "PBE0-D3(BJ)": -181.6, "r²SCAN-D4": -137.6}, {"member": "RhF6 + H → RhF5 + HF (RhF6 as a quartet) (RhF5 as a triplet)", "ωB97M-V": -413.1, "PW6B95-D3(BJ)": -387.6, "PBE0-D3(BJ)": -367.1, "r²SCAN-D4": -288.3}, {"member": "RuF5 + H → RuF4 + HF (RuF5 as a quartet) (RuF4 as a quintet)", "note": "Its own record has doubts.", "ωB97M-V": -326.4, "PW6B95-D3(BJ)": -309.6, "PBE0-D3(BJ)": -304.2, "r²SCAN-D4": -263.7}, {"member": "RuOF4 + H → RuOF3 + HF", "ωB97M-V": -292.4, "PW6B95-D3(BJ)": -283.2, "PBE0-D3(BJ)": -273.5, "r²SCAN-D4": -227.7}, {"member": "SiF4 + H → SiF3 + HF", "ωB97M-V": 123.1, "PW6B95-D3(BJ)": 113.4, "PBE0-D3(BJ)": 108.4, "r²SCAN-D4": 112.9}, {"member": "TaF5 + H → TaF4 + HF", "note": "Its own record has doubts.", "ωB97M-V": 11.7, "PW6B95-D3(BJ)": 12.6, "PBE0-D3(BJ)": 13.7, "r²SCAN-D4": 30.0}, {"member": "TiF4 + H → TiF3 + HF", "ωB97M-V": -26.5, "PW6B95-D3(BJ)": -21.9, "PBE0-D3(BJ)": -11.5, "r²SCAN-D4": 25.4}, {"member": "WF5 + H → WF4 + HF", "note": "Its own record has doubts.", "ωB97M-V": -117.5, "PW6B95-D3(BJ)": -107.0, "PBE0-D3(BJ)": -92.4, "r²SCAN-D4": -79.4}, {"member": "WF6 + H → WF5 + HF", "note": "Its own record has doubts.", "ωB97M-V": -72.5, "PW6B95-D3(BJ)": -65.8, "PBE0-D3(BJ)": -59.7, "r²SCAN-D4": -19.5}, {"member": "WOF4 + H → WOF3 + HF", "note": "Its own record has doubts.", "ωB97M-V": -32.1, "PW6B95-D3(BJ)": -27.0, "PBE0-D3(BJ)": -23.4, "r²SCAN-D4": 0.7}, {"member": "ZrF4 + H → ZrF3 + HF", "ωB97M-V": 86.6, "PW6B95-D3(BJ)": 85.1, "PBE0-D3(BJ)": 86.0, "r²SCAN-D4": 96.1}], "agreement": {"margin": 4.0, "all methods": {"on_each_member's_sign": {"agree": 19, "disagree": 2, "too_close_to_tell": 1}, "on_each_pair's_order": {"agree": 221, "disagree": 5, "too_close_to_tell": 5}}, "PW6B95-D3(BJ) against ωB97M-V": {"on_each_member's_sign": {"agree": 22, "disagree": 0}, "on_each_pair's_order": {"agree": 227, "disagree": 1, "too_close_to_tell": 3}, "mean_difference": 5.84, "mean_absolute_difference_as_percent_of_the_mean_size": 6.0, "mean_absolute_difference_in_changes_between_members_as_percent_of_their_mean_size": 6.2}, "PBE0-D3(BJ) against ωB97M-V": {"on_each_member's_sign": {"agree": 22, "disagree": 0}, "on_each_pair's_order": {"agree": 226, "disagree": 1, "too_close_to_tell": 4}, "mean_difference": 12.6, "mean_absolute_difference_as_percent_of_the_mean_size": 10.7, "mean_absolute_difference_in_changes_between_members_as_percent_of_their_mean_size": 10.3}, "r²SCAN-D4 against ωB97M-V": {"on_each_member's_sign": {"agree": 19, "disagree": 2, "too_close_to_tell": 1}, "on_each_pair's_order": {"agree": 221, "disagree": 4, "too_close_to_tell": 6}, "mean_difference": 43.5, "mean_absolute_difference_as_percent_of_the_mean_size": 29.9, "mean_absolute_difference_in_changes_between_members_as_percent_of_their_mean_size": 23.1}}}, {"quantity": "the enthalpy of the fastest path's highest saddle over the free reactants at 298 K, in kJ/mol", "methods_and_checks": ["Single points in def2-TZVPD in PySCF, on ωB97X-D3(BJ) structures (or in a few cases ωB97X-V's) that the learned potential OrbMol-v2 proposed, with harmonic thermal terms. Each is one reaction of free molecules in the gas, which was listed by rule, and the pair may react faster in another way. Against measurements on small molecules, ωB97M-V missed three of our five marks. Its reaction enthalpies are off by 7 kJ/mol on average (8%) in 27 cases with no transition metal, which passed, and by 20 (24%) in 14 with one, which missed. Its 16 rates of abstraction are off threefold on average, which passed. Its 12 other rates are off twentyfold, and their changes between like cases by 106%, which missed. The worst are its only two of transition metals: Ti(NMe2)4 with NH3 is ten million times too slow, for no known reason, and Fe(CO)4 with H2, which changes spin, 20,000 times too fast. Its 20 activation energies are off by 7 kJ/mol (42%), which missed. In that order CCSD(T), which lacks that Ti case, is off by 6%, 16%, elevenfold, eightfold and 21%. Four more cases have no calculated rate. Nearly all the rates are of silanes and germanes, and none is of Mo, W, Ru, Rh or Ir, nor of an exchange between centres, a silylation, an addition to an oxo or a transfer of O."], "members": [{"member": "AlF3 + H → AlF2 + HF", "ωB97M-V": 78.6, "PW6B95-D3(BJ)": 70.1, "PBE0-D3(BJ)": 60.6, "r²SCAN-D4": 51.2}, {"member": "GaF3 + H → GaF2 + HF", "ωB97M-V": 23.6, "PW6B95-D3(BJ)": 18.9, "PBE0-D3(BJ)": 14.6, "r²SCAN-D4": -0.6}, {"member": "HfF4 + H → HfF3 + HF", "note": "Its own record has doubts.", "ωB97M-V": 95.3, "PW6B95-D3(BJ)": 92.3, "PBE0-D3(BJ)": 85.6, "r²SCAN-D4": 75.8}, {"member": "InF3 + H → InF2 + HF", "note": "Its own record has doubts.", "ωB97M-V": -1.9, "PW6B95-D3(BJ)": -8.2, "PBE0-D3(BJ)": -8.9, "r²SCAN-D4": -24.9}, {"member": "IrF6 + H → IrF5 + HF (IrF6 as a quartet) (IrF5 as a triplet)", "note": "Its own record has doubts.", "ωB97M-V": 1.3, "PW6B95-D3(BJ)": -11.5, "PBE0-D3(BJ)": -10.2, "r²SCAN-D4": -18.8}, {"member": "MoF5 + H → MoF4 + HF (MoF4 as a triplet)", "ωB97M-V": 36.6, "PW6B95-D3(BJ)": 26.4, "PBE0-D3(BJ)": 27.6, "r²SCAN-D4": 14.3}, {"member": "MoF6 + H → MoF5 + HF", "ωB97M-V": 35.1, "PW6B95-D3(BJ)": 21.0, "PBE0-D3(BJ)": 21.0, "r²SCAN-D4": 8.8}, {"member": "MoO2F2 + H → MoO2F + HF", "ωB97M-V": 55.3, "PW6B95-D3(BJ)": 51.0, "PBE0-D3(BJ)": 50.1, "r²SCAN-D4": 39.9}, {"member": "MoOF4 + H → MoOF3 + HF", "note": "Its own record has doubts.", "ωB97M-V": 44.5, "PW6B95-D3(BJ)": 28.9, "PBE0-D3(BJ)": 28.4, "r²SCAN-D4": 14.2}, {"member": "NbF5 + H → NbF4 + HF", "ωB97M-V": 59.5, "PW6B95-D3(BJ)": 51.8, "PBE0-D3(BJ)": 50.6, "r²SCAN-D4": 38.4}, {"member": "ReF6 + H → ReF5 + HF (ReF5 as a triplet)", "note": "Its own record has doubts.", "ωB97M-V": 25.9, "PW6B95-D3(BJ)": 11.9, "PBE0-D3(BJ)": 11.2, "r²SCAN-D4": -1.9}, {"member": "RuF5 + H → RuF4 + HF (RuF5 as a quartet) (RuF4 as a quintet)", "note": "Its own record has doubts.", "ωB97M-V": -28.9, "PW6B95-D3(BJ)": -35.1, "PBE0-D3(BJ)": -34.1, "r²SCAN-D4": -49.7}, {"member": "SiF4 + H → SiF3 + HF", "ωB97M-V": 180.6, "PW6B95-D3(BJ)": 173.0, "PBE0-D3(BJ)": 164.9, "r²SCAN-D4": 155.1}, {"member": "TaF5 + H → TaF4 + HF", "note": "Its own record has doubts.", "ωB97M-V": 71.2, "PW6B95-D3(BJ)": 65.3, "PBE0-D3(BJ)": 61.5, "r²SCAN-D4": 50.7}, {"member": "TiF4 + H → TiF3 + HF", "ωB97M-V": 78.5, "PW6B95-D3(BJ)": 73.8, "PBE0-D3(BJ)": 72.6, "r²SCAN-D4": 59.9}, {"member": "WF5 + H → WF4 + HF", "note": "Its own record has doubts.", "ωB97M-V": -60.0, "PW6B95-D3(BJ)": -60.8, "PBE0-D3(BJ)": -56.3, "r²SCAN-D4": -70.0}, {"member": "WF6 + H → WF5 + HF", "note": "Its own record has doubts.", "ωB97M-V": 67.7, "PW6B95-D3(BJ)": 53.0, "PBE0-D3(BJ)": 52.0, "r²SCAN-D4": 37.9}, {"member": "WOF4 + H → WOF3 + HF", "note": "Its own record has doubts.", "ωB97M-V": 76.7, "PW6B95-D3(BJ)": 61.1, "PBE0-D3(BJ)": 59.6, "r²SCAN-D4": 44.7}, {"member": "ZrF4 + H → ZrF3 + HF", "ωB97M-V": 90.9, "PW6B95-D3(BJ)": 87.8, "PBE0-D3(BJ)": 81.9, "r²SCAN-D4": 71.4}], "agreement": {"margin": 4.0, "all methods": {"on_each_member's_sign": {"agree": 15, "disagree": 0, "too_close_to_tell": 4}, "on_each_pair's_order": {"agree": 156, "disagree": 1, "too_close_to_tell": 14}}, "PW6B95-D3(BJ) against ωB97M-V": {"on_each_member's_sign": {"agree": 17, "disagree": 0, "too_close_to_tell": 2}, "on_each_pair's_order": {"agree": 158, "disagree": 1, "too_close_to_tell": 12}, "mean_difference": -8.41, "mean_absolute_difference_as_percent_of_the_mean_size": 14.4, "mean_absolute_difference_in_changes_between_members_as_percent_of_their_mean_size": 9.6}, "PBE0-D3(BJ) against ωB97M-V": {"on_each_member's_sign": {"agree": 17, "disagree": 0, "too_close_to_tell": 2}, "on_each_pair's_order": {"agree": 157, "disagree": 0, "too_close_to_tell": 14}, "mean_difference": -10.4, "mean_absolute_difference_as_percent_of_the_mean_size": 18.5, "mean_absolute_difference_in_changes_between_members_as_percent_of_their_mean_size": 10.4}, "r²SCAN-D4 against ωB97M-V": {"on_each_member's_sign": {"agree": 15, "disagree": 0, "too_close_to_tell": 4}, "on_each_pair's_order": {"agree": 158, "disagree": 1, "too_close_to_tell": 12}, "mean_difference": -22.8, "mean_absolute_difference_as_percent_of_the_mean_size": 39.0, "mean_absolute_difference_in_changes_between_members_as_percent_of_their_mean_size": 10.8}}}]}